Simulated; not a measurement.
{"series": "Pairs of a vacancy of Ge with a defect on a site of Ge in rutile GeO2, at the charge -3", "what_changes": "the partner", "about": "These values are gathered from the members' own records, and the series may have further members that aren't given here. A pair of members is compared in the methods that have both. The methods disagree on it if two put it in opposite orders, each by more than any stated margin, and it's otherwise too close to tell if one is within that margin. Signs are counted likewise. A percentage is null where the mean size is within the margin. Agreement between methods doesn't show that they're right.", "quantities": [{"quantity": "the relaxation volume with the Fermi level tied to the valence band's edge, in Å³", "methods_and_checks": ["Plane-wave PAW DFT, from supercells' stresses, with each method on its own lattice. Against measurements, and as a share of their mean size, HSE06 missed the volumes of 12 dopants in Si, Ge, GaAs and diamond by 20% on average, the pressure shifts of 16 levels in Si, Ge, GaAs and InP by 19%, and the traceless dipoles of 6 defects in Si and diamond by 26%, with every clear sign right. Most of those levels' shifts are largely the band's own. No other host was checked, and so no oxide or nitride."], "members": [{"member": "As on a site of Ge", "HSE06": 6.5, "DD-r²SCAN": 5.7, "r²SCAN": 6.4, "HSEsol": 5.7}, {"member": "Sb on a site of Ge", "HSE06": 14.0, "DD-r²SCAN": 13.1, "r²SCAN": 13.7, "HSEsol": 12.9}, {"member": "Si on a site of Ge", "HSE06": 4.3, "DD-r²SCAN": 3.7, "r²SCAN": 3.6}], "agreement": {"margin": 0.7, "all methods": {"on_each_member's_sign": {"agree": 3, "disagree": 0}, "on_each_pair's_order": {"agree": 3, "disagree": 0}}, "DD-r²SCAN against HSE06": {"on_each_member's_sign": {"agree": 3, "disagree": 0}, "on_each_pair's_order": {"agree": 3, "disagree": 0}, "mean_difference": -0.767, "mean_absolute_difference_as_percent_of_the_mean_size": 9.3, "mean_absolute_difference_in_changes_between_members_as_percent_of_their_mean_size": 3.1}, "r²SCAN against HSE06": {"on_each_member's_sign": {"agree": 3, "disagree": 0}, "on_each_pair's_order": {"agree": 3, "disagree": 0}, "mean_difference": -0.367, "mean_absolute_difference_as_percent_of_the_mean_size": 4.4, "mean_absolute_difference_in_changes_between_members_as_percent_of_their_mean_size": 6.2}, "HSEsol against HSE06": {"on_each_member's_sign": {"agree": 2, "disagree": 0}, "on_each_pair's_order": {"agree": 1, "disagree": 0}, "mean_difference": -0.95, "mean_absolute_difference_as_percent_of_the_mean_size": 9.3, "mean_absolute_difference_in_changes_between_members_as_percent_of_their_mean_size": 4.0}}}]}